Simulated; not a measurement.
{"series": "The midpoint of the slip by 1/3[1 -1 0 0] on (0 0 0 1) in hcp Ti with a guest on a twelfth of the sites of Ti", "what_changes": "the guest", "about": "These values are gathered from the members' own records, and the series may have further members that aren't given here. A pair of members is compared in the methods that have both. The methods disagree on it if two put it in opposite orders, each by more than any stated margin, and it's otherwise too close to tell if one is within that margin. Signs are counted likewise. A percentage is null where the mean size is within the margin. Agreement between methods doesn't show that they're right.", "quantities": [{"quantity": "the fault's energy, in mJ/m²", "methods_and_checks": ["r²SCAN relaxed a member in the DFT code, with plane waves and PAW, and any other functional is a single point on that structure, scaled to its own volume but for HSE06 and TASK. The energy of slip hasn't been checked against measurements."], "members": [{"member": "none", "note": "For 1 of the structures r²SCAN's search found a state with moments on most atoms of an element, of up to 0.5 μB, and up to 2.9 meV an atom lower. The host isn't a magnet, so that was taken as the functional's error, and the state without spin is given.", "r2SCAN": 427.0, "PBEsol": 342.0, "RPBE": 351.0}, {"member": "Al", "note": "Its 3 quasirandom cells span 1.4 mJ/m². For 18 of the structures r²SCAN's search found a state with moments on most atoms of an element, of up to 0.8 μB, and up to 1.8 meV an atom lower. The host isn't a magnet, so that was taken as the functional's error, and the state without spin is given.", "r2SCAN": 339.0, "PBEsol": 281.0, "RPBE": 285.0}], "agreement": {"margin": 3.0, "all methods": {"on_each_member's_sign": {"agree": 2, "disagree": 0}, "on_each_pair's_order": {"agree": 1, "disagree": 0}}, "PBEsol against r2SCAN": {"on_each_member's_sign": {"agree": 2, "disagree": 0}, "on_each_pair's_order": {"agree": 1, "disagree": 0}, "mean_difference": -71.5, "mean_absolute_difference_as_percent_of_the_mean_size": 18.7, "mean_absolute_difference_in_changes_between_members_as_percent_of_their_mean_size": 30.7}, "RPBE against r2SCAN": {"on_each_member's_sign": {"agree": 2, "disagree": 0}, "on_each_pair's_order": {"agree": 1, "disagree": 0}, "mean_difference": -65.0, "mean_absolute_difference_as_percent_of_the_mean_size": 17.0, "mean_absolute_difference_in_changes_between_members_as_percent_of_their_mean_size": 25.0}}}]}